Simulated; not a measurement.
{"formula": "V3AlC", "space_group": "Cmcm", "property": "plasma frequency and Fermi velocity", "method": {"name": "r²SCAN", "program": "The DFT code and BoltzTraP2 26.3.1", "known_error": "In our tests on 28 metals, its plasma frequencies missed the measured ones by 13% in the median and were mostly too high, most of all in the magnets Fe and FeSn, at 1.7 and 2.6 times the measured."}, "notes": ["BoltzTraP2 interpolated the bands from 400 irreducible k-points. The sums over the Fermi surface are at 300 K, without spin–orbit coupling. The plasma frequency is Drude's, unscreened. All electrons are taken to have one mean free path λ, which isn't calculated. Correlations that make electrons heavier are left out.", "These are the figures of the magnetic order that is given, and can change much with that order."], "caution": "The crystal's structure or ground state is in some doubt; see the notes after the results.", "structure": {"cell": {"a": 2.92, "b": 10.242, "c": 8.147}, "sites": [["V", "4c", 0, 0.0357, 0.25], ["V", "8f", 0, 0.3701, 0.0285], ["Al", "4c", 0, 0.7511, 0.25], ["C", "4a", 0, 0, 0]], "relaxed_in": "r²SCAN", "starting_structure": "a guess, made by putting other elements into a known structure and scaling its cell"}, "values": {"plasma_frequency_eV": 2.52, "rms_fermi_velocity_1e5_m_per_s": 2.64, "resistivity_times_mean_free_path_1e-16_ohm_m2": 22.5, "lowest_plasma_frequency_eV": 1.84, "highest_plasma_frequency_eV": 2.93, "resistivity_times_mean_free_path_along_best_axis_1e-16_ohm_m2": 17.1, "resistivity_times_mean_free_path_along_worst_axis_1e-16_ohm_m2": 43.7}, "ground_state": {"method": "r²SCAN", "program": "dft", "energy_above_hull_meV_per_atom": 68, "magnetic_order": "antiferromagnetic"}, "notes_on_the_results": {"notes": ["The plasma frequency is 2.93 eV along c, 2.65 along a and 1.84 along b, with a root mean square of 2.52. On their own k-mesh, these sums have 0.42 states per eV and atom at the Fermi level.", "The resistivity times λ is 17.1 × 10⁻¹⁶ Ω m² along c, 19.2 along a and 43.7 along b, with a harmonic mean of 22.5.", "The remaining notes are on the crystal's structure and ground state.", "Only some starts reach its moments, and DFT often gives such a metal moments that the real one lacks, so this one's may not be real."]}, "run_times": {"this_property": ["r²SCAN single point with band energies, 5 runs (20 atoms, 400 k-points, spin-polarised): from 26 s (bands at 69 k-points) to 66 s (bands at 320 k-points) on 16 vCPUs (AMD EPYC), summing to 4.0 min.", "BoltzTraP2, band interpolation and Boltzmann transport, 3 runs (20 atoms, 30 bands): from 4 s (69 irreducible k-points) to 5 s (400 irreducible k-points) on 4 vCPUs, summing to 13 s.", "Together these used 65 vCPU-minutes."]}}